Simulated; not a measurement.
{"material": "C2/c Ta₂O₅(100) on F-43m BAs(110)", "family": "junctions of semiconductors and insulators", "design": {"substrate": "BAs", "film": "Ta2O5", "fit": 1}, "method": "One abrupt interface between two stoichiometric slabs in vacuum, at 0 K, with the film strained to the substrate. Indices are on the axes of each space group's standard setting. Each crystal was relaxed beforehand in r²SCAN+rVV10 in VASP. The learned potential PET-MAD ranked its faces and endings, and with D3 chose the arrangement, and but for magnetic metals and some other magnets set the film's thinning and inner displacements and each slab's far face, which DFT holds as they are. r²SCAN+rVV10 in our DFT code (PAW, 480 eV, dipole correction) relaxed up to 6 Å on each side of the interface, and the same atoms of each slab alone, for up to three pairs of endings. The values are those of the pair with the highest work of separation less the cost of its two cuts, which is the potential's less what the bare slabs gain in DFT. Band edges are those of the unstrained bulk crystals in HSE06, plus any spin–orbit shift from r²SCAN in VASP, lined up by the atoms' potentials in each slab's middle, and followed to the interface along any field there.", "check_against_measurements": {"summary": "The valence offsets were compared with published measurements on 103 pairs, whatever face was measured, and the conduction offsets on 40, many of them derived from measured gaps. They were 0.91 and 0.93 eV off (root mean square). Half of the valence offsets were within 0.38 eV, but 19 missed by over 1 eV, and the worst by 3.9 eV. Sorted afterwards, those with a face that is said to be made neutral by a partly filled plane, or with a warning of a field, did no better than predicting no change, and those with a gap of over 6 eV were about 1.2 eV off. The work and the dipole are unchecked. About a fifth of the library was added after this comparison: most of its magnets, ordered alloys and semimetals, every crystal of over 24 atoms, and those with Pr, Nd or a noble gas.", "properties": {"valence offset": {"bar": "missed, with a mean error in a change of 0.92 eV, against a bar of 0.35 and 1.76 for predicting no change", "least_change_taken_as_resolved": "0.95 eV"}, "conduction offset": {"bar": "missed, with a mean error in a change of 0.70 eV, against a bar of 0.35 and 1.42 for predicting no change", "least_change_taken_as_resolved": "0.95 eV"}}}, "known_limit": "Our DFT code often warns that a k-mesh, which is shifted off Γ, lacks the crystal's symmetry. For 107 bulk crystals with that warning, the HSE06 gaps were within 0.1 eV of VASP's. Its effect on the slabs is untested.", "warnings": ["This is the B form of Ta₂O₅, which is made under pressure, and not the form of usual films.", "Nothing tests how far the two crystals would react in time, or whether this interface could be grown. Other faces, endings or oxygen contents can give very different values."], "substrate": {"formula": "BAs", "space_group": "F-43m", "lattice_lengths_A": [4.78, 4.78, 4.78], "face": "(110)", "cells_in_the_ending": 1, "outer_planes_before_relaxing": "BAs, BAs at 1.7 Å", "on_the_relaxed_bare_face": "each element's outermost atom lies at a depth of 0.0 Å for As and 0.5 Å for B", "hse06_gap_eV": 1.75, "r2scan_rvv10_gap_without_spin_orbit_coupling_eV": 1.34, "spin_orbit_coupling_included": true, "bare_ionisation_energy_eV": 5.45, "bare_electron_affinity_eV": 3.69}, "film": {"formula": "Ta2O5", "space_group": "C2/c", "lattice_lengths_A": [12.798, 4.838, 5.511], "face": "(100)", "cells_in_the_ending": 1, "outer_planes_before_relaxing": "O₂, Ta₂ at 0.8 Å, O₂ at 1.2 Å, O₂ at 2.5 Å", "on_the_relaxed_bare_face": "each element's outermost atom lies at a depth of 0.0 Å for O and 0.8 Å for Ta", "note": "The lattice lengths are the unstrained crystal's, and the bare levels the strained film's.", "hse06_gap_eV": 4.69, "r2scan_rvv10_gap_without_spin_orbit_coupling_eV": 3.68, "spin_orbit_coupling_included": true, "bare_ionisation_energy_eV": 8.83, "bare_electron_affinity_eV": 4.14}, "fit": "3 cells of Ta₂O₅(100) on 5 of BAs(110), with [010] along [001], in 80.8 Å² and 266 atoms; the film is strained by +2.2% and −1.2% in the plane and −0.3% along its normal", "values": {"valence_offset_eV": -3.86, "conduction_offset_eV": -0.93, "work_of_separation_J_per_m2": 1.29, "shortest_distance_across_A": 1.47, "interface_dipole_eV": -0.48, "alignment": "staggered (type II), with the lower conduction edge in Ta₂O₅ and the higher valence edge in BAs"}, "standard_errors": {}, "definitions": {"valence_offset_eV": "The film's valence edge less the substrate's.", "conduction_offset_eV": "The film's conduction edge less the substrate's.", "work_of_separation_J_per_m2": "The energy to part the interface into two relaxed slabs, with the film still strained.", "shortest_distance_across_A": "The shortest distance between an atom of the substrate and one of the film.", "interface_dipole_eV": "How far joining raises the film's levels against the substrate's, from where a common vacuum level puts them."}, "search": ["the learned potential PET-MAD, with D3's dispersion, relaxed 32 placings, and has a work of separation of 1.46 J/m² for this one", "BAs ends, before relaxing and in one cell of its face, in BAs, BAs at 1.7 Å", "Ta₂O₅ ends, before relaxing and in one cell of its face, in O₂, Ta₂ at 0.8 Å, O₂ at 1.2 Å, O₂ at 2.5 Å"], "other_endings": [], "bonding": "shortest distance across 1.47 Å (O–B, the film's atom first); contacts within 1.17 times their covalent radii and 0.7 Å of both atoms' shortest: O–B 6.2 per nm² at 1.47–1.51 Å, Ta–As 6.2 per nm² at 2.57–2.79 Å", "structure": {"cell_A": [[0.0, 4.78, 0.0], [-16.901, 0.0, 0.0], [0.0, 0.0, 56.0]], "symbols": "B As B As B As B As B As B As B As B As B As B As B As B As B As B As B As B As B As B As B As B As B As B As B As B As B As B As B As B As B As B As B As B As B As B As B As B As B As B As B As B As B As B As B As B As B As B As B As B As B As B As B As B As B As B As B As B As B As B As B As B As B As B As B As B As B As B As B As B As B As B As O O Ta Ta O O O O O O Ta Ta O O O O Ta Ta O O O O O O Ta Ta O O O O Ta Ta O O O O O O Ta Ta O O O O Ta Ta O O O O O O Ta Ta O O O O Ta Ta O O O O O O Ta Ta O O O O Ta Ta O O O O O O Ta Ta O O O O Ta Ta O O O O O O Ta Ta O O O O Ta Ta O O O O O O Ta Ta O O O O Ta Ta O O O O O O Ta Ta O O", "substrate_atoms": 140, "positions_from_the_learned_potential_A": [[-11.83, 2.12, 7.94], [-13.52, 1.12, 7.42], [-13.52, 4.78, 9.24], [-11.83, 3.61, 9.26], [-11.83, 2.38, 10.96], [-13.52, 1.19, 10.94], [-13.52, 0.0, 12.64], [-11.83, 3.59, 12.64], [-11.83, 2.39, 14.33], [-13.52, 1.2, 14.33], [-13.52, 0.0, 16.02], [-11.83, 3.59, 16.02], [-11.83, 2.39, 17.71], [-13.52, 1.2, 17.71], [-13.52, 4.78, 19.4], [-11.83, 3.59, 19.4], [-11.83, 2.39, 21.09], [-13.52, 1.2, 21.09], [-13.52, 0.0, 22.78], [-11.83, 3.59, 22.78], [-11.83, 2.39, 24.47], [-13.52, 1.2, 24.47], [-13.53, 0.02, 26.22], [-11.83, 3.59, 26.15], [-11.75, 2.37, 27.81], [-13.49, 1.26, 27.94], [-13.31, 0.02, 29.63], [-11.69, 3.58, 29.41], [-8.45, 2.12, 7.94], [-10.14, 1.12, 7.42], [-10.14, 4.78, 9.24], [-8.45, 3.61, 9.26], [-8.45, 2.38, 10.96], [-10.14, 1.19, 10.94], [-10.14, 0.0, 12.64], [-8.45, 3.59, 12.64], [-8.45, 2.39, 14.33], [-10.14, 1.2, 14.33], [-10.14, 0.0, 16.02], [-8.45, 3.59, 16.02], [-8.45, 2.39, 17.71], [-10.14, 1.2, 17.71], [-10.14, 4.78, 19.4], [-8.45, 3.59, 19.4], [-8.45, 2.39, 21.09], [-10.14, 1.2, 21.09], [-10.14, 0.0, 22.78], [-8.45, 3.59, 22.78], [-8.45, 2.39, 24.47], [-10.14, 1.2, 24.47], [-10.13, 4.77, 26.14], [-8.44, 3.59, 26.1], [-8.41, 2.39, 27.72], [-10.07, 1.2, 27.79], [-9.92, 0.03, 29.51], [-8.36, 3.44, 29.43], [-5.07, 2.12, 7.94], [-6.76, 1.12, 7.42], [-6.76, 4.78, 9.24], [-5.07, 3.61, 9.26], [-5.07, 2.38, 10.96], [-6.76, 1.19, 10.94], [-6.76, 0.0, 12.64], [-5.07, 3.59, 12.64], [-5.07, 2.39, 14.33], [-6.76, 1.2, 14.33], [-6.76, 0.0, 16.02], [-5.07, 3.59, 16.02], [-5.07, 2.39, 17.71], [-6.76, 1.2, 17.71], [-6.76, 4.78, 19.4], [-5.07, 3.59, 19.4], [-5.07, 2.39, 21.09], [-6.76, 1.2, 21.09], [-6.76, 0.0, 22.78], [-5.07, 3.59, 22.78], [-5.07, 2.39, 24.47], [-6.76, 1.2, 24.47], [-6.76, 4.76, 26.13], [-5.08, 3.57, 26.11], [-5.09, 2.33, 27.75], [-6.78, 1.19, 27.78], [-6.78, 4.75, 29.46], [-5.13, 3.54, 29.34], [-1.69, 2.12, 7.94], [-3.38, 1.12, 7.42], [-3.38, 4.78, 9.24], [-1.69, 3.61, 9.26], [-1.69, 2.38, 10.96], [-3.38, 1.19, 10.94], [-3.38, 0.0, 12.64], [-1.69, 3.59, 12.64], [-1.69, 2.39, 14.33], [-3.38, 1.2, 14.33], [-3.38, 0.0, 16.02], [-1.69, 3.59, 16.02], [-1.69, 2.39, 17.71], [-3.38, 1.2, 17.71], [-3.38, 4.78, 19.4], [-1.69, 3.59, 19.4], [-1.69, 2.39, 21.09], [-3.38, 1.2, 21.09], [-3.38, 0.0, 22.78], [-1.69, 3.59, 22.78], [-1.69, 2.39, 24.47], [-3.38, 1.2, 24.47], [-3.39, 4.76, 26.14], [-1.69, 3.59, 26.13], [-1.76, 2.37, 27.76], [-3.41, 1.18, 27.79], [-3.48, 4.75, 29.49], [-1.88, 3.41, 29.47], [-15.21, 2.12, 7.94], [-0.0, 1.12, 7.42], [-0.0, 4.78, 9.24], [-15.21, 3.61, 9.26], [-15.21, 2.38, 10.96], [-16.9, 1.19, 10.94], [0.0, 0.0, 12.64], [-15.21, 3.59, 12.64], [-15.21, 2.39, 14.33], [0.0, 1.2, 14.33], [0.0, 0.0, 16.02], [-15.21, 3.59, 16.02], [-15.21, 2.39, 17.71], [0.0, 1.2, 17.71], [0.0, 4.78, 19.4], [-15.21, 3.59, 19.4], [-15.21, 2.39, 21.09], [0.0, 1.2, 21.09], [0.0, 0.0, 22.78], [-15.21, 3.59, 22.78], [-15.21, 2.39, 24.47], [0.0, 1.2, 24.47], [-16.9, 0.01, 26.2], [-15.22, 3.58, 26.2], [-15.24, 2.43, 27.97], [-0.06, 1.22, 27.91], [-0.35, 4.78, 29.6], [-15.21, 3.7, 29.6], [-12.81, 0.6, 48.58], [-15.63, 0.76, 48.58], [-14.28, 4.41, 47.77], [-0.2, 1.75, 47.77], [-15.78, 3.16, 47.73], [-12.96, 2.99, 47.73], [-0.13, 1.15, 45.98], [-14.21, 0.22, 45.98], [-15.16, 2.82, 44.66], [-1.08, 3.34, 44.65], [-16.68, 1.88, 44.25], [-13.87, 4.28, 44.25], [-12.89, 1.03, 43.44], [-15.7, 0.36, 43.44], [-16.81, 2.74, 42.34], [-14.0, 3.41, 42.35], [-13.03, 1.88, 41.54], [-15.83, 4.26, 41.53], [-14.56, 0.96, 41.14], [-0.47, 0.42, 41.14], [-15.43, 3.56, 39.8], [-12.65, 2.61, 39.8], [-13.53, 0.42, 38.47], [-16.35, 0.96, 38.46], [-15.06, 4.28, 38.07], [-0.98, 1.91, 38.07], [-0.0, 3.42, 37.26], [-14.08, 2.75, 37.25], [-15.21, 0.35, 36.18], [-1.14, 1.03, 36.16], [-0.18, 4.27, 35.41], [-14.26, 1.9, 35.46], [-12.92, 3.31, 34.98], [-15.78, 2.81, 34.98], [-13.79, 1.0, 33.81], [-16.68, 0.3, 33.72], [-0.69, 2.98, 32.22], [-14.66, 3.46, 32.59], [-13.7, 1.85, 32.19], [-16.2, 4.36, 32.04], [-15.32, 1.15, 31.46], [-12.85, 0.58, 30.92], [-7.18, 0.6, 48.58], [-10.0, 0.76, 48.58], [-8.65, 4.41, 47.77], [-11.47, 1.75, 47.77], [-10.15, 3.16, 47.73], [-7.33, 2.99, 47.73], [-11.4, 1.15, 45.98], [-8.58, 0.22, 45.98], [-9.53, 2.82, 44.66], [-12.34, 3.34, 44.65], [-11.05, 1.88, 44.25], [-8.23, 4.28, 44.25], [-7.26, 1.03, 43.44], [-10.07, 0.36, 43.44], [-11.18, 2.74, 42.34], [-8.37, 3.41, 42.35], [-7.39, 1.88, 41.54], [-10.2, 4.26, 41.53], [-8.92, 0.96, 41.14], [-11.74, 0.42, 41.14], [-9.79, 3.56, 39.8], [-7.01, 2.61, 39.8], [-7.9, 0.42, 38.47], [-10.72, 0.96, 38.46], [-9.42, 4.28, 38.07], [-12.25, 1.91, 38.07], [-11.27, 3.42, 37.26], [-8.45, 2.75, 37.25], [-9.56, 0.38, 36.12], [-12.38, 1.01, 36.18], [-11.42, 4.29, 35.37], [-8.58, 1.88, 35.31], [-7.27, 3.33, 34.92], [-10.09, 2.85, 34.93], [-8.26, 1.2, 33.49], [-11.14, 0.26, 33.58], [-12.06, 2.79, 32.29], [-9.39, 3.23, 32.16], [-8.0, 1.92, 31.74], [-10.9, 4.24, 31.89], [-9.74, 0.76, 30.8], [-6.75, 0.63, 30.8], [-1.54, 0.6, 48.58], [-4.36, 0.76, 48.58], [-3.02, 4.41, 47.77], [-5.83, 1.75, 47.77], [-4.51, 3.16, 47.73], [-1.7, 2.99, 47.73], [-5.76, 1.15, 45.98], [-2.95, 0.22, 45.98], [-3.89, 2.82, 44.66], [-6.71, 3.34, 44.65], [-5.41, 1.88, 44.25], [-2.6, 4.28, 44.25], [-1.62, 1.03, 43.44], [-4.43, 0.36, 43.44], [-5.54, 2.74, 42.34], [-2.74, 3.41, 42.35], [-1.76, 1.88, 41.54], [-4.57, 4.26, 41.53], [-3.29, 0.96, 41.14], [-6.1, 0.42, 41.14], [-4.16, 3.56, 39.8], [-1.38, 2.61, 39.8], [-2.26, 0.42, 38.47], [-5.08, 0.96, 38.46], [-3.79, 4.28, 38.07], [-6.62, 1.91, 38.07], [-5.64, 3.42, 37.26], [-2.81, 2.75, 37.25], [-3.93, 0.36, 36.12], [-6.75, 1.01, 36.12], [-5.76, 4.28, 35.36], [-2.95, 1.87, 35.31], [-1.69, 3.35, 34.93], [-4.47, 2.81, 34.92], [-2.51, 1.17, 33.53], [-5.38, 0.21, 33.55], [-6.51, 2.98, 32.09], [-3.63, 3.1, 32.13], [-2.11, 1.87, 31.79], [-5.03, 4.25, 31.85], [-3.64, 0.66, 30.82], [-0.82, 0.64, 30.87]], "relaxed_positions_A": [[-11.83, 2.12, 7.94], [-13.52, 1.12, 7.42], [-13.52, 4.78, 9.24], [-11.83, 3.61, 9.26], [-11.83, 2.38, 10.96], [-13.52, 1.19, 10.94], [-13.52, 0.0, 12.64], [-11.83, 3.59, 12.64], [-11.83, 2.39, 14.33], [-13.52, 1.2, 14.33], [-13.52, 0.0, 16.02], [-11.83, 3.59, 16.02], [-11.83, 2.39, 17.71], [-13.52, 1.2, 17.71], [-13.52, 4.78, 19.4], [-11.83, 3.59, 19.4], [-11.83, 2.39, 21.09], [-13.52, 1.2, 21.09], [-13.52, 0.0, 22.78], [-11.83, 3.59, 22.78], [-11.83, 2.39, 24.47], [-13.52, 1.2, 24.47], [-13.52, 0.02, 26.21], [-11.82, 3.6, 26.16], [-11.74, 2.38, 27.82], [-13.48, 1.27, 27.93], [-13.3, 0.08, 29.63], [-11.7, 3.6, 29.46], [-8.45, 2.12, 7.94], [-10.14, 1.12, 7.42], [-10.14, 4.78, 9.24], [-8.45, 3.61, 9.26], [-8.45, 2.38, 10.96], [-10.14, 1.19, 10.94], [-10.14, 0.0, 12.64], [-8.45, 3.59, 12.64], [-8.45, 2.39, 14.33], [-10.14, 1.2, 14.33], [-10.14, 0.0, 16.02], [-8.45, 3.59, 16.02], [-8.45, 2.39, 17.71], [-10.14, 1.2, 17.71], [-10.14, 4.78, 19.4], [-8.45, 3.59, 19.4], [-8.45, 2.39, 21.09], [-10.14, 1.2, 21.09], [-10.14, 0.0, 22.78], [-8.45, 3.59, 22.78], [-8.45, 2.39, 24.47], [-10.14, 1.2, 24.47], [-10.13, 4.77, 26.14], [-8.44, 3.59, 26.11], [-8.41, 2.39, 27.74], [-10.07, 1.19, 27.82], [-9.91, 0.06, 29.54], [-8.36, 3.45, 29.45], [-5.07, 2.12, 7.94], [-6.76, 1.12, 7.42], [-6.76, 4.78, 9.24], [-5.07, 3.61, 9.26], [-5.07, 2.38, 10.96], [-6.76, 1.19, 10.94], [-6.76, 0.0, 12.64], [-5.07, 3.59, 12.64], [-5.07, 2.39, 14.33], [-6.76, 1.2, 14.33], [-6.76, 0.0, 16.02], [-5.07, 3.59, 16.02], [-5.07, 2.39, 17.71], [-6.76, 1.2, 17.71], [-6.76, 4.78, 19.4], [-5.07, 3.59, 19.4], [-5.07, 2.39, 21.09], [-6.76, 1.2, 21.09], [-6.76, 0.0, 22.78], [-5.07, 3.59, 22.78], [-5.07, 2.39, 24.47], [-6.76, 1.2, 24.47], [-6.76, 4.76, 26.12], [-5.08, 3.57, 26.12], [-5.09, 2.33, 27.75], [-6.78, 1.18, 27.78], [-6.78, 4.77, 29.47], [-5.14, 3.53, 29.38], [-1.69, 2.12, 7.94], [-3.38, 1.12, 7.42], [-3.38, 4.78, 9.24], [-1.69, 3.61, 9.26], [-1.69, 2.38, 10.96], [-3.38, 1.19, 10.94], [-3.38, 0.0, 12.64], [-1.69, 3.59, 12.64], [-1.69, 2.39, 14.33], [-3.38, 1.2, 14.33], [-3.38, 0.0, 16.02], [-1.69, 3.59, 16.02], [-1.69, 2.39, 17.71], [-3.38, 1.2, 17.71], [-3.38, 4.78, 19.4], [-1.69, 3.59, 19.4], [-1.69, 2.39, 21.09], [-3.38, 1.2, 21.09], [-3.38, 0.0, 22.78], [-1.69, 3.59, 22.78], [-1.69, 2.39, 24.47], [-3.38, 1.2, 24.47], [-3.39, 4.75, 26.14], [-1.69, 3.58, 26.14], [-1.75, 2.36, 27.78], [-3.41, 1.16, 27.81], [-3.48, 4.76, 29.52], [-1.89, 3.42, 29.49], [-15.21, 2.12, 7.94], [-0.0, 1.12, 7.42], [-0.0, 4.78, 9.24], [-15.21, 3.61, 9.26], [-15.21, 2.38, 10.96], [-16.9, 1.19, 10.94], [0.0, 0.0, 12.64], [-15.21, 3.59, 12.64], [-15.21, 2.39, 14.33], [0.0, 1.2, 14.33], [0.0, 0.0, 16.02], [-15.21, 3.59, 16.02], [-15.21, 2.39, 17.71], [0.0, 1.2, 17.71], [0.0, 4.78, 19.4], [-15.21, 3.59, 19.4], [-15.21, 2.39, 21.09], [0.0, 1.2, 21.09], [0.0, 0.0, 22.78], [-15.21, 3.59, 22.78], [-15.21, 2.39, 24.47], [0.0, 1.2, 24.47], [-16.9, 0.01, 26.19], [-15.22, 3.59, 26.2], [-15.23, 2.43, 27.95], [-0.05, 1.2, 27.92], [-0.36, 4.79, 29.63], [-15.15, 3.69, 29.64], [-12.83, 0.61, 48.61], [-15.64, 0.77, 48.61], [-14.3, 4.41, 47.8], [-0.21, 1.76, 47.79], [-15.79, 3.17, 47.75], [-12.98, 3.0, 47.75], [-0.14, 1.16, 46.0], [-14.23, 0.23, 46.01], [-15.18, 2.83, 44.68], [-1.09, 3.35, 44.67], [-16.69, 1.89, 44.27], [-13.88, 4.29, 44.27], [-12.91, 1.03, 43.46], [-15.71, 0.37, 43.46], [-16.82, 2.75, 42.37], [-14.02, 3.42, 42.37], [-13.04, 1.89, 41.56], [-15.85, 4.26, 41.55], [-14.57, 0.97, 41.16], [-0.48, 0.43, 41.17], [-15.44, 3.56, 39.82], [-12.66, 2.61, 39.82], [-13.55, 0.43, 38.49], [-16.37, 0.97, 38.48], [-15.07, 4.29, 38.09], [-1.0, 1.91, 38.09], [-0.02, 3.42, 37.28], [-14.09, 2.76, 37.28], [-15.21, 0.35, 36.21], [-1.14, 1.03, 36.19], [-0.16, 4.29, 35.39], [-14.25, 1.9, 35.46], [-12.92, 3.33, 35.03], [-15.79, 2.8, 35.03], [-13.78, 1.03, 33.81], [-16.69, 0.28, 33.72], [-0.73, 3.03, 32.23], [-14.68, 3.47, 32.74], [-13.71, 1.92, 32.18], [-16.16, 4.32, 32.0], [-15.35, 1.16, 31.53], [-12.87, 0.68, 30.9], [-7.19, 0.61, 48.61], [-10.01, 0.77, 48.61], [-8.66, 4.41, 47.8], [-11.48, 1.76, 47.79], [-10.16, 3.17, 47.75], [-7.34, 3.0, 47.75], [-11.41, 1.16, 46.0], [-8.6, 0.23, 46.01], [-9.54, 2.83, 44.68], [-12.36, 3.35, 44.67], [-11.06, 1.89, 44.27], [-8.25, 4.29, 44.27], [-7.27, 1.03, 43.46], [-10.08, 0.37, 43.46], [-11.19, 2.75, 42.37], [-8.38, 3.42, 42.37], [-7.41, 1.89, 41.56], [-10.21, 4.26, 41.55], [-8.94, 0.97, 41.16], [-11.75, 0.43, 41.17], [-9.81, 3.56, 39.82], [-7.03, 2.61, 39.82], [-7.91, 0.43, 38.49], [-10.73, 0.97, 38.48], [-9.44, 4.29, 38.09], [-12.27, 1.91, 38.09], [-11.28, 3.42, 37.28], [-8.46, 2.76, 37.28], [-9.57, 0.39, 36.16], [-12.39, 1.02, 36.22], [-11.41, 4.31, 35.36], [-8.58, 1.88, 35.31], [-7.27, 3.34, 34.94], [-10.09, 2.87, 34.96], [-8.28, 1.2, 33.53], [-11.13, 0.29, 33.61], [-12.06, 2.83, 32.42], [-9.41, 3.21, 32.2], [-7.98, 1.92, 31.75], [-10.89, 4.23, 31.91], [-9.73, 0.78, 30.84], [-6.77, 0.68, 30.8], [-1.56, 0.61, 48.61], [-4.38, 0.77, 48.61], [-3.03, 4.41, 47.8], [-5.85, 1.76, 47.79], [-4.53, 3.17, 47.75], [-1.71, 3.0, 47.75], [-5.78, 1.16, 46.0], [-2.96, 0.23, 46.01], [-3.91, 2.83, 44.68], [-6.72, 3.35, 44.67], [-5.43, 1.89, 44.27], [-2.61, 4.29, 44.27], [-1.64, 1.03, 43.46], [-4.45, 0.37, 43.46], [-5.56, 2.75, 42.37], [-2.75, 3.42, 42.37], [-1.77, 1.89, 41.56], [-4.58, 4.26, 41.55], [-3.3, 0.97, 41.16], [-6.12, 0.43, 41.17], [-4.17, 3.56, 39.82], [-1.39, 2.61, 39.82], [-2.28, 0.43, 38.49], [-5.1, 0.97, 38.48], [-3.81, 4.29, 38.09], [-6.63, 1.91, 38.09], [-5.65, 3.42, 37.28], [-2.83, 2.76, 37.28], [-3.94, 0.37, 36.15], [-6.76, 1.02, 36.15], [-5.75, 4.3, 35.34], [-2.94, 1.87, 35.32], [-1.69, 3.36, 34.96], [-4.47, 2.82, 34.95], [-2.54, 1.18, 33.57], [-5.4, 0.22, 33.57], [-6.55, 3.02, 32.13], [-3.64, 3.09, 32.16], [-2.09, 1.85, 31.79], [-5.01, 4.23, 31.84], [-3.61, 0.69, 30.85], [-0.82, 0.7, 30.84]], "largest_force_eV_per_A": 0.054}, "run_times": ["structure search with the learned potential PET-MAD and D3 (266 atoms): 635 s on 16 vCPUs (AMD EPYC).", "r²SCAN+rVV10 potentials and edges of a bulk crystal in our DFT code, 2 runs (2 to 14 atoms): 4 to 9 s each on 16 vCPUs (AMD EPYC, Intel Xeon).", "HSE06 band edges of a bulk crystal in our DFT code, 2 runs (2 to 14 atoms): 8 to 10 s each on 16 vCPUs (AMD EPYC, Intel Xeon).", "r²SCAN+rVV10 relaxation of a slab in our DFT code, 3 runs (126 to 266 atoms): 191 to 1,073 s each on 16 vCPUs (Intel Xeon).", "r²SCAN+rVV10 single point of a slab in our DFT code, 3 runs (126 to 266 atoms): 182 to 455 s each on 16 vCPUs (AMD EPYC, Intel Xeon)."]}